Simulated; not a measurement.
{"formula": "RbMo2O2F9", "space_group": "P2/c", "property": "orbital make-up of the electronic states", "method": {"name": "r²SCAN+rVV10, with Löwdin's projections of the states", "program": "our DFT code", "known_error": "In our tests on 61 crystals, our DFT code and VASP agreed within 0.05 eV on a centre and 1 point on a share nine times in ten, but another choice of orbitals often changes a share by 10 to 60% of itself, and typically moves a centre by 0.1 eV, or by 0.3 for an early metal's d and 0.7 for a metal's p."}, "notes": ["Our DFT code projects the states on free atoms' orbitals, made orthogonal by Löwdin's method, and our own script averages over energy, so counts and shares are approximate.", "A shell's centre is the mean energy of the middle 80% of its filled states, over all its element's atoms, and its marks are the means around their 10% and 90% points. Its count includes its share of the bonds, so a formally empty shell has one too.", "What a shell has below the lowest energy that is counted, as in the 2s bands of N, O and F, is left out, so its count can be short.", "Energies are from the valence-band top, and states are counted down to −12 eV, or −17 for Rb 4p. A shell may have gaps between its marks, so its centre is a mean and needn't be a level. Weight in a distant band can pull a mark far out, and the centre too.", "The shares of the highest filled and the lowest empty state are means over any states that are degenerate with them. Those within 0.3 eV can differ, since a flatter band nearby can outweigh that state.", "The rest of the states lies in shells that aren't named, such as most elements' outer s, or in no orbital, as between the atoms. Most metals' empty p shells aren't projected on, so their neighbours' counts and shares take in part of that weight.", "These states are calculated without spin–orbit coupling, which would split Rb 4p.", "The remaining notes are on the crystal's structure and ground state.", "In a wide-gap oxide of Ti, V, Nb, Ta, Mo or W, the gap in r²SCAN+rVV10 is typically 0 to 15% below the measured edge of absorption, by our tests."], "structure": {"cell": {"a": 5.57, "b": 5.108, "c": 14.696, "beta": 106.13}, "sites": [["Rb", "2e", 0, 0.1635, 0.25], ["Mo", "4g", 0.358, 0.2568, 0.6069], ["O", "4g", 0.2466, 0.3821, 0.4993], ["F", "2f", 0.5, 0.9017, 0.25], ["F", "4g", 0.11, 0.369, 0.6618], ["F", "4g", 0.1956, 0.0661, 0.0892], ["F", "4g", 0.3571, 0.0903, 0.9068], ["F", "4g", 0.444, 0.4627, 0.3361]], "relaxed_in": "r²SCAN+rVV10", "starting_structure": "a guess, made by putting other elements into another crystal's structure, and relaxing or resizing it with learned potentials"}, "values": {"filled_shells": {"Rb 4p": {"electrons_per_atom": 6.0, "centre_eV": -5.97, "lower_mark_eV": -6.0, "upper_mark_eV": -5.0}, "Mo 4d": {"electrons_per_atom": 3.1, "centre_eV": -3.51, "lower_mark_eV": -4.3, "upper_mark_eV": -1.7}, "O 2p": {"electrons_per_atom": 4.4, "centre_eV": -1.03, "lower_mark_eV": -3.5, "upper_mark_eV": -0.1}, "F 2p": {"electrons_per_atom": 5.5, "centre_eV": -1.82, "lower_mark_eV": -3.9, "upper_mark_eV": -0.4}}, "shares_within_0.3_eV_of_the_valence_band_top_percent": {"F 2p": 63, "O 2p": 33, "Mo 4d": 3, "the rest": 1}, "shares_within_0.3_eV_of_the_conduction_band_bottom_percent": {"Mo 4d": 67, "F 2p": 29, "the rest": 4}, "shares_of_the_highest_filled_state_percent": {"F 2p": 63, "O 2p": 32, "Mo 4d": 4, "the rest": 1}, "shares_of_the_lowest_empty_state_percent": {"Mo 4d": 67, "F 2p": 28, "the rest": 5}}, "ground_state": {"method": "r²SCAN+rVV10", "program": "our DFT code", "energy_above_hull_meV_per_atom": 0, "magnetic_order": "none"}, "notes_on_the_results": {"notes": ["The highest energy at which Rb 4p holds most of the states is −5.88 eV, and the next band begins 1.40 eV above that."]}, "run_times": {"this_property": ["Our DFT code, r²SCAN+rVV10 single point with density of states (28 atoms, 75 k-points, 440-point k-mesh for the density of states): 1.9 min on 16 vCPUs (Intel Xeon)."]}}